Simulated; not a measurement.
{"series": "Adsorption of chlorinating gases on bare bixbyite In₂O₃(111)", "what_changes": "the gas", "about": "These values are gathered from the members' own records, and the series may have further members that aren't given here. A pair of members is compared in the methods that have both. The methods disagree on it if two put it in opposite orders, each by more than any stated margin, and it's otherwise too close to tell if one is within that margin. Signs are counted likewise. A percentage is null where the mean size is within the margin. Agreement between methods doesn't show that they're right.", "quantities": [{"quantity": "adsorption energy, in eV", "methods_and_checks": ["Plane-wave PAW DFT, with one adsorbate in a periodic slab's cell. A learned potential proposed the poses, r²SCAN+rVV10 relaxed the best, and the other functionals took its lowest structure, which they relaxed again on metals and left as it was elsewhere, so another form may be lower in them. Each value is for the lowest structure found in which the adsorbate stays whole, counted from the clean slab and the free adsorbate, and is negative for binding. A member that reacted in every start, or in effect in its lowest structure, is missing. Reactions weren't searched for and no barrier was calculated, so a member with no remark on a lower product may be only metastable too. Members can also differ in their cell, as each one's coverage shows, and unlike surfaces in their slab's thickness and in how fully they're ended."], "members": [{"member": "HCl", "note": "0.6 per nm²; no bond to the surface; the search also met a lower product of a reaction, at -2.81 eV in r²SCAN+rVV10; its class is unchecked against measurements", "r²SCAN+rVV10": -0.4, "rev-vdW-DF2": -0.31, "RPBE-D3": -0.29, "HSE06-D3": -0.37, "ωB97M-V": -0.4}, {"member": "Cl2", "note": "0.6 per nm²; Cl bonded to the surface's In at 2.72 Å; the search also met a lower product of a reaction, at -2.07 eV in r²SCAN+rVV10; its class is unchecked against measurements", "r²SCAN+rVV10": -0.67, "rev-vdW-DF2": -0.55, "RPBE-D3": -0.48, "HSE06-D3": -0.54, "ωB97M-V": -0.47}, {"member": "BCl3", "note": "0.6 per nm²; B bonded to the surface's O at 1.41 Å; the search also met a lower product of a reaction, at -3.38 eV in r²SCAN+rVV10; its class is unchecked against measurements", "r²SCAN+rVV10": -2.58, "rev-vdW-DF2": -2.16, "RPBE-D3": -1.91, "HSE06-D3": -2.72, "ωB97M-V": -2.67}], "agreement": {"margin": 0.05, "all methods": {"on_each_member's_sign": {"agree": 3, "disagree": 0}, "on_each_pair's_order": {"agree": 3, "disagree": 0}}, "rev-vdW-DF2 against r²SCAN+rVV10": {"on_each_member's_sign": {"agree": 3, "disagree": 0}, "on_each_pair's_order": {"agree": 3, "disagree": 0}, "mean_difference": 0.21, "mean_absolute_difference_as_percent_of_the_mean_size": 17.3, "mean_absolute_difference_in_changes_between_members_as_percent_of_their_mean_size": 15.1}, "RPBE-D3 against r²SCAN+rVV10": {"on_each_member's_sign": {"agree": 3, "disagree": 0}, "on_each_pair's_order": {"agree": 3, "disagree": 0}, "mean_difference": 0.323, "mean_absolute_difference_as_percent_of_the_mean_size": 26.6, "mean_absolute_difference_in_changes_between_members_as_percent_of_their_mean_size": 25.7}, "HSE06-D3 against r²SCAN+rVV10": {"on_each_member's_sign": {"agree": 3, "disagree": 0}, "on_each_pair's_order": {"agree": 3, "disagree": 0}, "mean_difference": 0.00667, "mean_absolute_difference_as_percent_of_the_mean_size": 8.2, "mean_absolute_difference_in_changes_between_members_as_percent_of_their_mean_size": 12.4}, "ωB97M-V against r²SCAN+rVV10": {"on_each_member's_sign": {"agree": 3, "disagree": 0}, "on_each_pair's_order": {"agree": 3, "disagree": 0}, "mean_difference": 0.0367, "mean_absolute_difference_as_percent_of_the_mean_size": 7.9, "mean_absolute_difference_in_changes_between_members_as_percent_of_their_mean_size": 13.3}}}]}